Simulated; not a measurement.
{"series": "The size of Sn on a site of Si in crystals with a gap, at the charge 0", "what_changes": "the host", "about": "These values are gathered from the members' own records, and the series may have further members that aren't given here. A pair of members is compared in the methods that have both. The methods disagree on it if two put it in opposite orders, each by more than any stated margin, and it's otherwise too close to tell if one is within that margin. Signs are counted likewise. A percentage is null where the mean size is within the margin. Agreement between methods doesn't show that they're right.", "quantities": [{"quantity": "the relaxation volume, in Å³", "methods_and_checks": ["Plane-wave PAW DFT, from supercells' stresses, with each method on its own lattice. Against measurements, and as a share of their mean size, HSE06 missed the volumes of 12 dopants in Si, Ge, GaAs and diamond by 20% on average, the pressure shifts of 16 levels in Si, Ge, GaAs and InP by 19%, and the traceless dipoles of 6 defects in Si and diamond by 26%, with every clear sign right. Most of those levels' shifts are largely the band's own. No other host was checked, and so no oxide or nitride."], "members": [{"member": "orthorhombic Si2N2O", "HSE06": 11.3, "DD-r²SCAN": 11.1, "r²SCAN": 11.3}, {"member": "silicon", "HSE06": 11.6, "DD-r²SCAN": 11.6, "r²SCAN": 11.7}, {"member": "α-quartz", "note": "This volume may depend on the supercell."}, {"member": "β-Si3N4", "HSE06": 11.5, "DD-r²SCAN": 11.4, "r²SCAN": 11.7}]}]}